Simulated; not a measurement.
{"formula": "RaCrTeO6", "space_group": "C2", "property": "magnetic ground state among collinear orders", "method": {"name": "r²SCAN", "program": "dft", "known_error": "On insulators without a U in our tests, it told rightly whether a magnet has a net moment or is an antiferromagnet in 124 of 135, missed measured ordered moments by 0.4 μB on average, and gave an order to 9 of 22 that really have none."}, "notes": ["The moments are spins alone, and a site's is that within a sphere whose radius is about 0.4 of its atom's shortest bond.", "A label such as O3 counts that element's sites, in the structure's order.", "The values with spin–orbit coupling rest on a further run, with no atom moved and the spins started along c. All the others leave it out.", "Nearly all the compounds of Ra from which the hull is built are copies of like elements' compounds, so a missing competing phase is likelier than usual."], "caution": "Some of these results are doubtful; see the notes after them.", "values": {"magnetic_order": "antiferromagnetic", "kind_of_order_is_decided_in_this_method": true, "net_moment_μB_per_formula_unit": 0.0, "site_moments_μB": {"Cr": [1.65, -1.65], "O3": [0.05, -0.05]}, "with_spin_orbit": {"sizes_of_spin_moments_μB": {"Cr": 1.64}}, "without_it_on_the_same_k_points": {"sizes_of_spin_moments_μB": {"Cr": 1.65}}, "list_of_orders": [{"order": "the ground state's order (spins opposed in half of the Cr–Cr pairs at 5.14 Å and all at 5.96 Å)", "energy_meV_per_magnetic_atom": -3.8}, {"order": "spins opposed in half of the Cr–Cr pairs at 5.14 Å and none at 5.96 Å", "energy_meV_per_magnetic_atom": -3.7}, {"order": "spins opposed in all of the Cr–Cr pairs at 5.14 Å and all at 5.96 Å", "energy_meV_per_magnetic_atom": -2.8}, {"order": "spins opposed in all of the Cr–Cr pairs at 5.14 Å and none at 5.96 Å", "energy_meV_per_magnetic_atom": -2.5}, {"order": "parallel spins", "energy_meV_per_magnetic_atom": 0}]}, "structure": {"cell": {"a": 5.231, "b": 8.843, "c": 5.957, "beta": 91.23}, "sites": [["Ra", "2a", 0, 0, 0], ["Cr", "2b", 0, 0.6733, 0.5], ["Te", "2b", 0, 0.3316, 0.5], ["O", "4c", 0.105, 0.4995, 0.6839], ["O", "4c", 0.1962, 0.1942, 0.6844], ["O", "4c", 0.1969, 0.7973, 0.6843]], "relaxed_in": "r²SCAN", "starting_structure": "a guess, made by putting other elements into another crystal's structure, with its cell estimated from like compounds, by learned potentials and a fit to DFT's volumes"}, "ground_state": {"method": "r²SCAN", "program": "dft", "energy_above_hull_meV_per_atom": 46}, "notes_on_the_results": {"notes": ["By their coarse meshes of k-points, the list's energies can be several meV off.", "Spins are opposed in half of the Cr–Cr pairs at 5.14 Å and in all at 5.23 Å. The spins form alternating (1 1 −1) layers, 3.6 Å apart.", "This is the lowest state found from seven collinear starts. The list's distances and energies, per Cr, are from rougher runs with fewer k-points, on the structure relaxed from parallel spins. With the two compared states relaxed and with the full k-points, this state lies 3.8 meV per Cr below parallel spins. The list leaves out further states, from +0.4 up.", "Without a U, the gap in r²SCAN of a compound with moments on an open d shell can be several times too narrow."]}}